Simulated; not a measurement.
{"series": "Wet etching by HF₂⁻, with 3 further water molecules: Ge–H, with H or SiH₃ on the centre", "what_changes": "the number of SiH₃ groups on the centre", "about": "These values are gathered from the members' own records, and the series may have further members that aren't given here. A pair of members is compared in the methods that have both. The methods disagree on it if two put it in opposite orders, each by more than any stated margin, and it's otherwise too close to tell if one is within that margin. Signs are counted likewise. A percentage is null where the mean size is within the margin. Agreement between methods doesn't show that they're right.", "quantities": [{"quantity": "the free-energy barrier at 25 °C, in kJ/mol, as the largest rise from the separate reactants, their complex or an intermediate", "methods_and_checks": ["Each cluster is a free molecule, whose name gives the bond that breaks after a dash, or as atoms 1 and 2 of its SMILES, and one step's rate isn't a film's etch rate. The functionals' values are def2-TZVPD single points by PySCF 2.15.1, in SMD water unless another continuum is named, on B3LYP-D4's structures, which a learned potential proposed, and with B3LYP-D4's vibrations. Any CCSD(T) is Psi4 1.11's DLPNO, with MP2's correction to the basis limit and ωB97M-V's solvation. The separate reactants are the cluster alone, and the etchant with its waters, each at 1 mol/L but for water, which is pure. Every method's barrier is along the path whose top is the lowest found by ωB97M-V, though it may start from a minimum beside that path, and every method's highest free energy is on that same path, which needn't be the lowest by the other methods. These calculations missed their check against measurements. ωB97M-V's barriers are 13 kJ/mol (17%) off on average for molecules in water, and order 49 of 53 clearly different pairs rightly, but its differences are about as far off as the measured ones are large. Against films' etch rates it's 27 kJ/mol (30%) off for Si, Ge and their compounds, and 44 (54%) too low for metals' oxides. It orders only 24 of 35 clear pairs of films rightly, and wrongly makes nitride faster than silica in dilute HF, and Ge slower than Si in H₂O₂."], "members": [{"member": "GeH₃–H", "note": "Direct.", "ωB97M-V": 138.1, "PBE0-D3(BJ)": 131.3, "r²SCAN-D4": 121.6, "LC-ωPBE-D3(BJ)": 144.0, "CCSD(T)": 157.5, "ωB97M-V in C-PCM": 136.8}, {"member": "GeH₂(SiH₃)–H", "note": "Direct.", "ωB97M-V": 139.3, "PBE0-D3(BJ)": 134.3, "r²SCAN-D4": 123.6, "LC-ωPBE-D3(BJ)": 145.9, "CCSD(T)": 159.9, "ωB97M-V in C-PCM": 137.3}, {"member": "GeH(SiH₃)₂–H", "note": "Direct.", "ωB97M-V": 144.1, "PBE0-D3(BJ)": 143.1, "r²SCAN-D4": 129.1, "LC-ωPBE-D3(BJ)": 152.3, "CCSD(T)": 166.1, "ωB97M-V in C-PCM": 143.9}, {"member": "Ge(SiH₃)₃–H", "note": "Direct.", "ωB97M-V": 148.7, "PBE0-D3(BJ)": 148.3, "r²SCAN-D4": 133.4, "LC-ωPBE-D3(BJ)": 157.7, "ωB97M-V in C-PCM": 149.1}], "agreement": {"margin": 4.0, "all methods": {"on_each_member's_sign": {"agree": 4, "disagree": 0}, "on_each_pair's_order": {"agree": 5, "disagree": 0, "too_close_to_tell": 1}}, "PBE0-D3(BJ) against ωB97M-V": {"on_each_member's_sign": {"agree": 4, "disagree": 0}, "on_each_pair's_order": {"agree": 5, "disagree": 0, "too_close_to_tell": 1}, "mean_difference": -3.3, "mean_absolute_difference_as_percent_of_the_mean_size": 2.3, "mean_absolute_difference_in_changes_between_members_as_percent_of_their_mean_size": 63.4}, "r²SCAN-D4 against ωB97M-V": {"on_each_member's_sign": {"agree": 4, "disagree": 0}, "on_each_pair's_order": {"agree": 5, "disagree": 0, "too_close_to_tell": 1}, "mean_difference": -15.6, "mean_absolute_difference_as_percent_of_the_mean_size": 11.0, "mean_absolute_difference_in_changes_between_members_as_percent_of_their_mean_size": 13.4}, "LC-ωPBE-D3(BJ) against ωB97M-V": {"on_each_member's_sign": {"agree": 4, "disagree": 0}, "on_each_pair's_order": {"agree": 5, "disagree": 0, "too_close_to_tell": 1}, "mean_difference": 7.43, "mean_absolute_difference_as_percent_of_the_mean_size": 5.2, "mean_absolute_difference_in_changes_between_members_as_percent_of_their_mean_size": 29.8}, "ωB97M-V in C-PCM against ωB97M-V": {"on_each_member's_sign": {"agree": 4, "disagree": 0}, "on_each_pair's_order": {"agree": 5, "disagree": 0, "too_close_to_tell": 1}, "mean_difference": -0.775, "mean_absolute_difference_as_percent_of_the_mean_size": 0.7, "mean_absolute_difference_in_changes_between_members_as_percent_of_their_mean_size": 22.7}, "CCSD(T) against ωB97M-V": {"on_each_member's_sign": {"agree": 3, "disagree": 0}, "on_each_pair's_order": {"agree": 2, "disagree": 0, "too_close_to_tell": 1}, "mean_difference": 20.7, "mean_absolute_difference_as_percent_of_the_mean_size": 14.7, "mean_absolute_difference_in_changes_between_members_as_percent_of_their_mean_size": null}}}, {"quantity": "the path's highest free energy above the separate reactants at 25 °C, in kJ/mol", "methods_and_checks": ["Each cluster is a free molecule, whose name gives the bond that breaks after a dash, or as atoms 1 and 2 of its SMILES, and one step's rate isn't a film's etch rate. The functionals' values are def2-TZVPD single points by PySCF 2.15.1, in SMD water unless another continuum is named, on B3LYP-D4's structures, which a learned potential proposed, and with B3LYP-D4's vibrations. Any CCSD(T) is Psi4 1.11's DLPNO, with MP2's correction to the basis limit and ωB97M-V's solvation. The separate reactants are the cluster alone, and the etchant with its waters, each at 1 mol/L but for water, which is pure. Every method's barrier is along the path whose top is the lowest found by ωB97M-V, though it may start from a minimum beside that path, and every method's highest free energy is on that same path, which needn't be the lowest by the other methods. These calculations missed their check against measurements. ωB97M-V's barriers are 13 kJ/mol (17%) off on average for molecules in water, and order 49 of 53 clearly different pairs rightly, but its differences are about as far off as the measured ones are large. Against films' etch rates it's 27 kJ/mol (30%) off for Si, Ge and their compounds, and 44 (54%) too low for metals' oxides. It orders only 24 of 35 clear pairs of films rightly, and wrongly makes nitride faster than silica in dilute HF, and Ge slower than Si in H₂O₂."], "members": [{"member": "GeH₃–H", "ωB97M-V": 138.1, "PBE0-D3(BJ)": 131.3, "r²SCAN-D4": 121.6, "LC-ωPBE-D3(BJ)": 144.0, "CCSD(T)": 157.5, "ωB97M-V in C-PCM": 136.8}, {"member": "GeH₂(SiH₃)–H", "ωB97M-V": 139.3, "PBE0-D3(BJ)": 134.3, "r²SCAN-D4": 123.6, "LC-ωPBE-D3(BJ)": 145.9, "CCSD(T)": 159.9, "ωB97M-V in C-PCM": 137.3}, {"member": "GeH(SiH₃)₂–H", "ωB97M-V": 144.1, "PBE0-D3(BJ)": 143.1, "r²SCAN-D4": 129.1, "LC-ωPBE-D3(BJ)": 152.3, "CCSD(T)": 166.1, "ωB97M-V in C-PCM": 143.9}, {"member": "Ge(SiH₃)₃–H", "ωB97M-V": 148.7, "PBE0-D3(BJ)": 148.3, "r²SCAN-D4": 133.4, "LC-ωPBE-D3(BJ)": 157.7, "ωB97M-V in C-PCM": 149.1}], "agreement": {"margin": 4.0, "all methods": {"on_each_member's_sign": {"agree": 4, "disagree": 0}, "on_each_pair's_order": {"agree": 5, "disagree": 0, "too_close_to_tell": 1}}, "PBE0-D3(BJ) against ωB97M-V": {"on_each_member's_sign": {"agree": 4, "disagree": 0}, "on_each_pair's_order": {"agree": 5, "disagree": 0, "too_close_to_tell": 1}, "mean_difference": -3.3, "mean_absolute_difference_as_percent_of_the_mean_size": 2.3, "mean_absolute_difference_in_changes_between_members_as_percent_of_their_mean_size": 63.4}, "r²SCAN-D4 against ωB97M-V": {"on_each_member's_sign": {"agree": 4, "disagree": 0}, "on_each_pair's_order": {"agree": 5, "disagree": 0, "too_close_to_tell": 1}, "mean_difference": -15.6, "mean_absolute_difference_as_percent_of_the_mean_size": 11.0, "mean_absolute_difference_in_changes_between_members_as_percent_of_their_mean_size": 13.4}, "LC-ωPBE-D3(BJ) against ωB97M-V": {"on_each_member's_sign": {"agree": 4, "disagree": 0}, "on_each_pair's_order": {"agree": 5, "disagree": 0, "too_close_to_tell": 1}, "mean_difference": 7.43, "mean_absolute_difference_as_percent_of_the_mean_size": 5.2, "mean_absolute_difference_in_changes_between_members_as_percent_of_their_mean_size": 29.8}, "ωB97M-V in C-PCM against ωB97M-V": {"on_each_member's_sign": {"agree": 4, "disagree": 0}, "on_each_pair's_order": {"agree": 5, "disagree": 0, "too_close_to_tell": 1}, "mean_difference": -0.775, "mean_absolute_difference_as_percent_of_the_mean_size": 0.7, "mean_absolute_difference_in_changes_between_members_as_percent_of_their_mean_size": 22.7}, "CCSD(T) against ωB97M-V": {"on_each_member's_sign": {"agree": 3, "disagree": 0}, "on_each_pair's_order": {"agree": 2, "disagree": 0, "too_close_to_tell": 1}, "mean_difference": 20.7, "mean_absolute_difference_as_percent_of_the_mean_size": 14.7, "mean_absolute_difference_in_changes_between_members_as_percent_of_their_mean_size": null}}}]}